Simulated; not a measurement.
{"material": "amorphous As₃₈Ge₂₂Se₂₈.₄Te₁₁.₆", "family": "chalcogenide glasses", "design": {"Ge": 22, "As": 38, "Sb": 0, "Si": 0, "Ga": 0, "chalcogens": {"Se": 71, "Te": 29}}, "nominal_atomic_percent": {"As": 38, "Ge": 22, "Se": 28.4, "Te": 11.6}, "method": "One small cell of this glass, which a learned potential quenched from the melt. r²SCAN-D3 in the DFT code relaxed the atoms without spin, in a cell whose volume the potential had set, and HSE06 was run on the result. A gap lies between a cell's highest filled and lowest empty levels at Γ. The gap without tail states leaves about four orbitals per hundred atoms out of each band. The formation energy is from the elements' crystals, with no correction. The quench is many orders of magnitude faster than any real melt's, and the glass has no hydrogen or pores, so a deposited film may be denser or lighter. This composition may crystallise or unmix when it is really melted. In tests r²SCAN-D3 lowered the potential's resting cells by 20 to 75 meV/atom, so the potential's structures are approximate.", "check_against_measurements": "None of these values has been checked against measurements.", "atoms_in_the_cell": {"As": 30, "Ge": 17, "Se": 22, "Te": 9}, "shows_crystalline_order": false, "formation_energy_ev_per_atom": -0.013, "r2scan_gap_ev": 0.651, "r2scan_gap_without_tail_states_ev": 1.393, "hse06_gap_ev": 0.953, "hse06_gap_without_tail_states_ev": 1.79, "relaxation": {"converged": true, "steps": 41, "energy_change_ev": -3.203, "largest_force_left_ev_per_angstrom": 0.033}, "structure_from_the_learned_potential": {"cubic_cell_side_angstrom": 13.189, "positions_angstrom": {"As": [[11.479, 11.515, 9.339], [9.271, 10.622, 10.082], [11.493, 8.6, 2.868], [9.528, 5.171, 1.0], [5.005, 6.126, 6.438], [10.181, 3.014, 13.124], [10.301, 6.157, 4.428], [5.315, 9.781, 11.226], [1.236, 2.568, 2.324], [11.426, 10.57, 7.046], [7.864, 6.176, 3.929], [0.067, 4.527, 8.56], [8.142, 12.797, 9.803], [5.757, 10.007, 0.509], [7.398, 12.889, 7.429], [9.481, 12.969, 6.043], [0.101, 2.148, 7.954], [1.459, 2.924, 9.853], [11.426, 1.594, 9.535], [3.152, 12.547, 2.674], [13.04, 1.844, 11.42], [6.987, 8.38, 10.109], [12.147, 4.047, 12.078], [3.632, 9.531, 8.159], [3.438, 10.235, 1.624], [5.556, 0.052, 2.712], [7.976, 4.103, 2.577], [5.095, 8.19, 5.038], [12.951, 9.635, 9.968], [7.15, 4.949, 5.999]], "Ge": [[8.555, 7.665, 11.957], [4.203, 0.035, 8.771], [9.602, 11.086, 12.497], [13.079, 10.008, 12.413], [1.614, 7.054, 2.847], [6.268, 12.411, 0.514], [4.906, 2.423, 8.592], [9.82, 7.391, 6.46], [3.673, 5.217, 4.5], [9.756, 2.789, 3.646], [3.392, 8.131, 12.098], [1.56, 10.803, 8.697], [12.17, 8.046, 0.41], [5.347, 6.49, 9.16], [5.809, 12.145, 10.337], [3.204, 1.891, 5.31], [8.922, 10.948, 4.685]], "Se": [[8.369, 6.007, 7.801], [8.298, 9.179, 6.169], [7.651, 5.622, 12.75], [2.144, 12.778, 9.891], [2.276, 10.488, 12.665], [2.991, 8.937, 5.889], [11.806, 11.897, 12.976], [0.849, 6.504, 0.658], [4.138, 7.038, 2.894], [0.586, 9.124, 3.429], [8.534, 13.013, 0.216], [3.247, 3.434, 7.149], [10.898, 7.27, 11.585], [0.979, 1.55, 4.471], [7.072, 2.095, 7.576], [8.369, 0.986, 4.276], [2.206, 0.795, 0.973], [5.04, 0.388, 12.079], [1.3, 5.453, 4.574], [4.462, 3.106, 3.67], [10.753, 10.887, 3.136], [8.755, 9.227, 0.59]], "Te": [[5.275, 4.18, 10.472], [2.75, 7.385, 9.486], [12.185, 7.986, 7.362], [10.87, 4.225, 9.753], [11.61, 1.997, 1.932], [6.478, 10.942, 3.63], [4.015, 12.732, 6.186], [0.489, 11.746, 6.496], [10.856, 3.905, 5.675]]}}, "structure_relaxed_by_dft": {"cubic_cell_side_angstrom": 13.189, "positions_angstrom": {"As": [[11.336, 11.571, 9.407], [9.095, 10.814, 10.133], [12.396, 8.0, 3.87], [9.075, 5.166, 1.156], [5.087, 6.308, 6.945], [9.706, 3.044, 0.012], [9.911, 6.313, 4.266], [5.213, 9.979, 11.048], [1.891, 2.411, 2.353], [11.065, 11.458, 6.929], [7.478, 6.005, 4.268], [13.041, 4.631, 8.599], [8.104, 13.051, 9.824], [5.87, 9.954, 0.234], [7.684, 12.975, 7.38], [10.004, 0.561, 6.836], [0.385, 2.189, 8.217], [1.29, 3.386, 10.169], [11.602, 1.393, 9.643], [3.284, 12.234, 2.659], [12.937, 2.067, 11.618], [6.931, 8.527, 10.01], [11.559, 4.118, 11.961], [3.345, 9.556, 8.302], [3.798, 10.025, 1.61], [5.65, 12.909, 2.862], [7.712, 3.918, 2.891], [5.279, 8.543, 6.025], [12.69, 9.536, 9.676], [7.26, 5.196, 6.619]], "Ge": [[8.409, 7.708, 11.876], [4.093, 0.142, 8.899], [9.698, 11.172, 12.519], [12.872, 9.705, 12.212], [1.886, 6.802, 2.18], [6.324, 12.332, 0.595], [4.897, 2.499, 8.544], [9.927, 7.745, 6.268], [3.896, 5.364, 4.205], [9.789, 2.841, 3.804], [3.009, 7.815, 12.31], [1.324, 10.966, 8.787], [11.709, 7.743, 0.23], [5.283, 6.58, 9.401], [5.815, 12.3, 10.361], [3.052, 1.74, 5.451], [8.945, 10.637, 3.947]], "Se": [[8.828, 6.513, 7.988], [8.364, 9.487, 6.061], [7.219, 5.971, 12.992], [2.065, 12.898, 10.089], [2.043, 10.107, 12.409], [2.847, 8.803, 6.126], [11.937, 11.842, 12.858], [0.991, 6.415, 13.138], [4.201, 6.494, 1.997], [1.193, 8.982, 2.938], [8.654, 12.9, 0.543], [3.22, 3.479, 7.076], [10.598, 7.13, 11.131], [0.91, 1.565, 4.428], [6.995, 2.14, 7.324], [9.664, 0.504, 4.445], [2.221, 0.465, 1.021], [5.151, 0.464, 12.194], [1.377, 5.401, 4.004], [4.116, 2.652, 3.438], [11.145, 9.975, 3.217], [9.155, 9.141, 0.504]], "Te": [[5.563, 4.164, 10.472], [2.638, 7.305, 9.616], [12.489, 8.265, 6.554], [10.638, 3.9, 9.453], [11.551, 2.885, 1.873], [5.709, 10.296, 3.557], [4.029, 12.648, 6.374], [0.441, 12.068, 6.566], [10.818, 4.289, 5.657]]}}, "run_times": ["a learned potential's quench at 0.5 K/ps in LAMMPS, 4 melts to a run, 4 runs (399 to 400 atoms): 7,471 to 8,885 s each on 4 vCPUs (AMD EPYC).", "a learned potential's quench of 6 small cells in LAMMPS (78 atoms): 320 s on 4 vCPUs (AMD EPYC).", "r²SCAN-D3 relaxation, 6 runs (78 to 80 atoms): 127 to 554 s each on 16 vCPUs (AMD EPYC, Intel Xeon).", "r²SCAN-D3 single point, 6 runs (78 to 80 atoms): 9 to 18 s each on 16 vCPUs (AMD EPYC).", "HSE06 single point, 6 runs (78 to 80 atoms): 30 to 54 s each on 16 vCPUs (AMD EPYC, Intel Xeon)."]}